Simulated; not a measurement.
{"material": "Fd-3m LaRu₂(111) on Fm-3m PbTe(111)", "family": "metals on semiconductors and insulators", "design": {"substrate": "PbTe", "film": "LaRu2", "fit": 1}, "method": "One abrupt interface between two stoichiometric slabs in vacuum, at 0 K, with the film strained to the substrate. Indices are on the axes of each space group's standard setting. Each crystal was relaxed beforehand in r²SCAN+rVV10 in VASP. The learned potential PET-MAD ranked its faces and endings, and with D3 chose the arrangement, and but for magnetic metals and some other magnets set the film's thinning and inner displacements and each slab's far face, which DFT holds as they are. r²SCAN+rVV10 in our DFT code (PAW, 480 eV, dipole correction) relaxed up to 6 Å on each side of the interface, and the same atoms of each slab alone, for up to three pairs of endings. The values are those of the pair with the highest work of separation less the cost of its two cuts, which is the potential's less what the bare slabs gain in DFT. Band edges are those of the unstrained bulk crystals in HSE06, plus any spin–orbit shift, lined up by the atoms' potentials in each slab's middle, and followed to the interface along any field there. The spin–orbit shifts of PbTe are HSE06's own, on that build. They're how far the whole zone's edges move, against the mean potential, when the coupling is turned on.", "check_against_measurements": {"summary": "The barriers were compared with published measurements on 249 pairs, whatever face was measured and with a pair's two barriers related by its measured gap, and were 0.45 eV off for electrons and 0.53 for holes (root mean square), with the largest misses on wide gaps. Their differences between two substrates under one metal beat predicting none, though for electrons only narrowly without the gaps of over 5 eV, but those between two metals on one substrate didn't: they were 0.44 eV off against 0.38, though 70% of those measured at 0.2 eV or more had the right sign. The works were compared with those of 62 pairs, mostly from liquid drops on ceramics or glass and then raised by 28% (the median by which the solid metals' calculated surface energies exceed their liquids' measured surface tensions), and were 0.76 J/m² too high on average, most of all on nitrides, SiC and diamond, and their differences were worse than predicting none (1.04 against 0.54 J/m²). The dipole is unchecked. Where two metals' barriers were calculated to differ by 0.65 eV or more, the measured difference was typically a third of that, so a ranking of metals is the calculation's, and may not hold in real contacts. The 25 electron barriers that were calculated at 0.6 eV or less, with 1.5 eV or more for holes, were 0.5 eV too low on average. About a fifth of the library was added after this comparison: most of its magnets, ordered alloys and semimetals, every crystal of over 24 atoms, and those with Pr, Nd or a noble gas. Eleven electron barriers with those metals, seven of them Cr's, were then 0.77 eV off, or 0.43 without Cr on BN, which was 2.2 eV too low. Three more were stopped unfinished.", "properties": {"electron barrier": {"bar": "missed, with an error in a change of substrate of 0.63 eV, against a bar of 0.40 and 1.31 for predicting no change", "least_change_taken_as_resolved": "0.65 eV"}, "hole barrier": {"bar": "missed, with an error in a change of substrate of 0.80 eV, against a bar of 0.40 and 1.71 for predicting no change", "least_change_taken_as_resolved": "0.8 eV"}}, "failed": {"a barrier's change between two metals on one substrate": "an error of 0.44 eV, against a bar of 0.40 and 0.38 for predicting no change", "work of separation": "an error in a change of 1.04 J/m², against a bar of 0.45 and 0.54 for predicting no change"}}, "known_limit": "Against measurements of liquid metals on crystals with a gap, this method's works of separation did worse than predicting no change. They are those of ideal, clean faces, and can be many times the measured ones, above all on diamond, SiC and nitrides. Our DFT code often warns that a k-mesh, which is shifted off Γ, lacks the crystal's symmetry. For 107 bulk crystals with that warning, the HSE06 gaps were within 0.1 eV of VASP's. Its effect on the slabs is untested.", "warnings": ["Nothing tests how far the two crystals would react in time, or whether this interface could be grown. Other faces, endings or oxygen contents can give very different values."], "caution": "Some of these results are doubtful; see the notes after them.", "substrate": {"formula": "PbTe", "space_group": "Fm-3m", "lattice_lengths_A": [6.508, 6.508, 6.508], "face": "(111)", "cells_in_the_ending": 2, "outer_planes_before_relaxing": "Pb, Te₂ at 1.9 Å", "on_the_relaxed_bare_face": "each element's outermost atom lies at a depth of 0.0 Å for Pb and 1.4 Å for Te", "hse06_gap_eV": 0.2, "r2scan_rvv10_gap_without_spin_orbit_coupling_eV": 1.03, "spin_orbit_coupling_included": true, "bare_ionisation_energy_eV": 4.29, "bare_electron_affinity_eV": 4.09}, "film": {"formula": "LaRu2", "space_group": "Fd-3m", "lattice_lengths_A": [7.657, 7.657, 7.657], "face": "(111)", "cells_in_the_ending": 1, "outer_planes_before_relaxing": "Ru, La at 0.6 Å, Ru₃ at 2.2 Å", "on_the_relaxed_bare_face": "each element's outermost atom lies at a depth of 0.0 Å for Ru and 0.0 Å for La", "note": "The lattice lengths are the unstrained crystal's, and the bare levels the strained film's.", "bare_work_function_eV": 2.77}, "fit": "3 cells of LaRu₂(111) on 4 of PbTe(111), with [11-2] along [01-1], in 73.4 Å² and 102 atoms; the film is strained by −1.9% and −1.9% in the plane and +3.6% along its normal", "values": {"electron_barrier_eV": null, "hole_barrier_eV": null, "work_of_separation_J_per_m2": 2.22, "shortest_distance_across_A": 2.72, "interface_dipole_eV": null}, "standard_errors": {"electron_barrier_eV": null, "hole_barrier_eV": null, "interface_dipole_eV": null}, "definitions": {"electron_barrier_eV": "The substrate's conduction edge less the Fermi level.", "hole_barrier_eV": "The Fermi level less the substrate's valence edge.", "work_of_separation_J_per_m2": "The energy to part the interface into two relaxed slabs, with the film still strained.", "shortest_distance_across_A": "The shortest distance between an atom of the substrate and one of the film.", "interface_dipole_eV": "How far joining raises the film's levels against the substrate's, from where a common vacuum level puts them.", "standard_errors": "Rough allowances for tied endings, a field in a slab, charge in r²SCAN's bands or a semimetal's gap on the k-mesh. They aren't statistical, and leave out the method's own error."}, "search": ["the learned potential PET-MAD, with D3's dispersion, relaxed 96 placings of 2 pairs of endings, and has a work of separation of 2.36 J/m² for this one", "PbTe(111) is made neutral by a partly filled outer plane, and ends, before relaxing and in 2 cells of its face, in Pb, Te₂ at 1.9 Å", "LaRu₂ ends, before relaxing and in one cell of its face, in Ru, La at 0.6 Å, Ru₃ at 2.2 Å"], "other_endings": null, "bonding": "shortest distance across 2.72 Å (Ru–Te, the film's atom first); contacts within 1.17 times their covalent radii and 0.7 Å of both atoms' shortest: Ru–Te 4.1 per nm² at 2.72–2.73 Å, Ru–Pb 13.6 per nm² at 2.80–3.29 Å, La–Te 2.7 per nm² at 3.26–3.37 Å, La–Pb 1.4 per nm² at 3.50 Å", "structure": {"cell_A": [[4.602, 7.97, 0.0], [-9.203, 0.0, 0.0], [0.0, 0.0, 50.4]], "symbols": "Pb Te Te Pb Pb Te Te Pb Pb Te Te Pb Pb Te Te Pb Pb Te Te Pb Pb Te Te Pb Pb Te Te Pb Pb Te Te Pb Pb Te Te Pb Pb Te Te Pb Pb Te Te Pb Pb Te Te Pb La Ru Ru Ru La Ru La Ru Ru Ru La Ru La Ru Ru Ru La Ru La Ru Ru Ru La Ru La Ru Ru Ru La Ru La Ru Ru Ru La Ru La Ru Ru Ru La Ru La Ru Ru Ru La Ru La Ru Ru Ru La Ru", "substrate_atoms": 48, "positions_from_the_learned_potential_A": [[-4.59, 0.08, 7.35], [-2.29, 6.65, 8.81], [-4.61, 2.64, 8.83], [-2.3, 1.4, 10.58], [0.01, 5.35, 10.91], [-4.6, 0.0, 12.64], [-2.3, 3.99, 12.64], [-4.6, 2.66, 14.52], [-2.3, 6.64, 14.52], [-2.3, 1.33, 16.4], [-0.0, 5.31, 16.4], [-2.3, 3.99, 18.28], [0.0, 0.0, 18.28], [-4.6, 2.66, 20.16], [-2.3, 6.64, 20.16], [-4.6, 5.31, 22.04], [-2.3, 1.33, 22.04], [-2.33, 3.92, 23.98], [-9.14, 0.04, 23.97], [-2.3, 6.68, 25.8], [-4.6, 2.59, 25.8], [-4.61, 5.32, 27.24], [-2.37, 1.47, 27.91], [-2.47, 5.2, 29.84], [0.01, 0.08, 7.35], [2.31, 6.65, 8.81], [-0.01, 2.64, 8.83], [-6.9, 1.4, 10.58], [-4.59, 5.35, 10.91], [0.0, 0.0, 12.64], [-6.9, 3.99, 12.64], [-0.0, 2.66, 14.52], [2.3, 6.64, 14.52], [-6.9, 1.33, 16.4], [-4.6, 5.31, 16.4], [2.3, 3.99, 18.28], [0.0, 7.97, 18.28], [-0.0, 2.66, 20.16], [2.3, 6.64, 20.16], [-0.0, 5.31, 22.04], [-6.9, 1.33, 22.04], [2.26, 4.0, 23.95], [-4.61, 0.01, 23.78], [2.27, 6.63, 25.75], [-0.01, 2.68, 25.92], [0.31, 5.36, 27.94], [-7.11, 1.08, 27.95], [-5.6, 3.41, 29.85], [2.78, 7.72, 43.05], [-6.17, 5.21, 41.5], [-3.88, 6.66, 41.5], [0.62, 6.56, 41.51], [3.0, 7.93, 39.74], [-4.65, 5.31, 39.26], [1.46, 5.29, 38.63], [-3.08, 5.3, 36.91], [-5.41, 4.03, 36.95], [3.75, 6.65, 36.9], [1.47, 5.32, 35.21], [3.04, 7.96, 34.7], [-4.69, 5.43, 33.81], [-0.09, 5.44, 32.27], [2.04, 6.77, 32.5], [-6.87, 3.91, 32.37], [3.58, 7.06, 29.84], [1.57, 5.23, 30.36], [-1.82, 5.06, 43.05], [-1.57, 2.55, 41.5], [0.72, 4.0, 41.5], [-3.98, 3.9, 41.51], [-1.61, 5.27, 39.74], [-0.05, 2.65, 39.26], [-3.14, 2.63, 38.63], [-7.68, 2.64, 36.91], [-0.81, 1.37, 36.95], [-0.85, 3.99, 36.9], [-3.11, 2.64, 35.2], [-1.61, 5.32, 34.73], [-0.04, 2.78, 33.99], [-4.61, 2.72, 32.45], [-2.39, 4.01, 32.46], [-2.26, 1.22, 32.23], [0.03, 2.79, 30.21], [-3.0, 2.5, 30.35], [-6.42, 2.41, 43.05], [-1.57, 7.86, 41.5], [-3.88, 1.35, 41.5], [0.62, 1.25, 41.51], [-6.21, 2.62, 39.74], [-0.05, 7.97, 39.26], [-3.14, 7.95, 38.63], [1.53, 7.96, 36.91], [-0.81, 6.68, 36.95], [-5.45, 1.33, 36.9], [-7.73, 0.01, 35.2], [-6.14, 2.71, 34.73], [-4.73, 0.07, 33.99], [-0.01, 0.27, 32.49], [-6.99, 1.45, 32.28], [-2.28, 6.55, 32.36], [-4.75, 0.03, 30.19], [-3.03, 7.89, 30.36]], "relaxed_positions_A": [[-4.59, 0.08, 7.35], [-2.29, 6.65, 8.81], [-4.61, 2.64, 8.83], [-2.3, 1.4, 10.58], [0.01, 5.35, 10.91], [-4.6, 0.0, 12.64], [-2.3, 3.99, 12.64], [-4.6, 2.66, 14.52], [-2.3, 6.64, 14.52], [-2.3, 1.33, 16.4], [0.0, 5.31, 16.4], [-2.3, 3.99, 18.28], [0.0, 0.0, 18.28], [-4.6, 2.66, 20.16], [-2.3, 6.64, 20.16], [-4.6, 5.31, 22.04], [-2.3, 1.33, 22.04], [-2.31, 3.9, 23.97], [-9.15, 0.0, 23.93], [-2.29, 6.65, 25.76], [-4.56, 2.56, 25.81], [-4.59, 5.29, 27.27], [-2.32, 1.38, 27.99], [-2.37, 5.22, 29.85], [0.01, 0.08, 7.35], [2.31, 6.65, 8.81], [-0.01, 2.64, 8.83], [-6.9, 1.4, 10.58], [-4.59, 5.35, 10.91], [0.0, 0.0, 12.64], [-6.9, 3.99, 12.64], [0.0, 2.66, 14.52], [2.3, 6.64, 14.52], [-6.9, 1.33, 16.4], [-4.6, 5.31, 16.4], [2.3, 3.99, 18.28], [0.0, 7.97, 18.28], [0.0, 2.66, 20.16], [2.3, 6.64, 20.16], [0.0, 5.31, 22.04], [-6.9, 1.33, 22.04], [2.29, 3.96, 23.97], [-4.6, -0.01, 23.8], [2.29, 6.6, 25.74], [0.01, 2.64, 25.89], [0.29, 5.29, 27.83], [-7.07, 1.07, 27.84], [-5.66, 3.33, 29.87], [2.72, 7.84, 43.08], [-6.24, 5.33, 41.52], [-3.94, 6.78, 41.52], [0.55, 6.68, 41.53], [2.93, 8.05, 39.76], [-4.71, 5.43, 39.28], [1.4, 5.41, 38.65], [-3.14, 5.42, 36.93], [-5.47, 4.14, 36.97], [3.69, 6.76, 36.92], [1.39, 5.5, 35.23], [2.9, 8.24, 34.7], [-4.79, 5.6, 33.93], [-0.09, 5.47, 32.21], [2.02, 6.8, 32.4], [-6.87, 3.95, 32.4], [3.64, 6.94, 29.92], [1.47, 5.18, 30.27], [-1.89, 5.18, 43.08], [-1.64, 2.67, 41.52], [0.66, 4.12, 41.52], [-4.05, 4.02, 41.53], [-1.67, 5.39, 39.76], [-0.11, 2.77, 39.28], [-3.2, 2.75, 38.65], [-7.74, 2.76, 36.93], [-0.87, 1.49, 36.97], [-0.91, 4.11, 36.92], [-3.21, 2.83, 35.25], [-1.69, 5.56, 34.74], [-0.12, 2.9, 33.98], [-4.61, 2.86, 32.44], [-2.52, 4.08, 32.44], [-2.27, 1.23, 32.25], [0.06, 2.71, 30.16], [-3.01, 2.52, 30.37], [-6.49, 2.53, 43.08], [-1.64, 7.98, 41.52], [-3.94, 1.47, 41.52], [0.55, 1.37, 41.53], [-6.27, 2.74, 39.76], [-0.11, 8.08, 39.28], [-3.2, 8.07, 38.65], [1.46, 8.08, 36.93], [-0.87, 6.8, 36.97], [-5.51, 1.45, 36.92], [-7.83, 0.18, 35.23], [-6.28, 2.91, 34.74], [-4.78, 0.2, 33.98], [-0.02, 0.29, 32.39], [-7.0, 1.47, 32.22], [-2.31, 6.56, 32.38], [-4.7, -0.04, 30.12], [-2.93, 7.94, 30.29]], "largest_force_eV_per_A": 0.043}, "notes_on_the_results": {"warnings": ["PbTe's bare levels, and so the dipole, are those of its partly filled plane, and may be far from a real surface's. So may the line-up, where the crystals hardly bond.", "Spin–orbit coupling may close or invert PbTe's gap, so its edges may be out by a few tenths of an eV.", "The joined cell has rearranged, moving an atom of Pb in PbTe by 1.4 Å and an atom of La in LaRu₂ by 1.9 Å, and another search could end elsewhere.", "The comparison with measurements had no search of the whole zone, and took every spin–orbit shift from r²SCAN, so it doesn't test how the edges of PbTe are found here."], "why_null": "Values of electron_barrier_eV, hole_barrier_eV, interface_dipole_eV and other_endings that aren't known to be sound are left out."}, "run_times": ["structure search with the learned potential PET-MAD and D3 (102 atoms): 298 s on 16 vCPUs (AMD EPYC).", "r²SCAN+rVV10 potentials and edges of a bulk crystal in our DFT code (2 atoms): 8 s on 16 vCPUs (Intel Xeon).", "HSE06 band edges of a bulk crystal in our DFT code (2 atoms): 7 s on 16 vCPUs (AMD EPYC).", "r²SCAN+rVV10 relaxation of a slab in our DFT code, 3 runs (48 to 102 atoms): 47 to 380 s each on 16 vCPUs (AMD EPYC).", "r²SCAN+rVV10 single point of a slab in our DFT code, 3 runs (48 to 102 atoms): 63 to 387 s each on 16 vCPUs (AMD EPYC).", "r²SCAN+rVV10 relaxation of a slab in our DFT code, 2 runs (54 atoms): 207 to 807 s each on 16 vCPUs (AMD EPYC).", "r²SCAN+rVV10 single point of a slab in our DFT code, 2 runs (54 atoms): 202 to 418 s each on 16 vCPUs (AMD EPYC, Intel Xeon).", "HSE06 band edges of PbTe, at listed points and over the zone, in our DFT code (2 atoms): 8 s on 16 vCPUs (AMD EPYC).", "HSE06 band edges of PbTe over the zone, without and with spin–orbit coupling, each started from r²SCAN, in our DFT code (2 atoms): 23 s on 16 vCPUs (Intel Xeon)."]}